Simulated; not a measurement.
{"series": "Core-level shifts of the host's atoms around a guest on a site of P next to an interstitial H in zinc-blende InP", "what_changes": "the guest and the charge, and with them at times the shape or the kind of site", "about": "These values are gathered from the members' own records, and the series may have further members that aren't given here. A pair of members is compared in the methods that have both. The methods disagree on it if two put it in opposite orders, each by more than any stated margin, and it's otherwise too close to tell if one is within that margin. Signs are counted likewise. A percentage is null where the mean size is within the margin. Agreement between methods doesn't show that they're right.", "quantities": [{"quantity": "the In 3d shift of the defect's own In, or else of the one whose bonds it changes most, or if our count of bonds finds none, of the one within 5.5 Å that has the largest initial-state shift, against its own site in the perfect crystal (or, if it's on none, the mean of the sites), in eV", "methods_and_checks": ["Each is a ΔSCF shift in VASP, with a whole core hole, on r²SCAN's structure in a cell of 216 sites, and is positive for a higher binding energy. A small v is a vacancy. This method missed its lab check: r²SCAN's shifts of hosts' atoms were a mean 56% off those measured for the same bonds at surfaces, at interfaces and in films, mostly too large at charged defects and too small at neutral ones, and its shifts of guests were 89% off. That of Si–H in silicon had the wrong sign, and no metal's line was checked. With one k-point, atoms that should be alike beside a deep defect in silicon can differ in their places and shifts, and the most shifted of them is the one given. This host's narrow gap probably gives it the same error."], "members": [{"member": "C_P–H_i(0)", "note": "The In is on or near a site of its own, 2.2 Å from the nearest part of the defect, and has 1 C at 2.22 Å and 3 P at 2.58 to 2.60 Å.", "r²SCAN": -0.23, "HSE06": -0.24, "PBEsol": -0.21}, {"member": "N_P–H_i(+1)", "note": "The In is on or near a site of its own, 2.3 Å from the nearest part of the defect, and has 1 N at 2.25 Å and 3 P at 2.54 to 2.58 Å.", "r²SCAN": 0.41, "HSE06": 0.43, "PBEsol": 0.37}, {"member": "O_P–H_i(+2)", "note": "The In is on or near a site of its own, 2.3 Å from the nearest part of the defect, and has 1 O at 2.29 Å and 3 P at 2.53 to 2.56 Å.", "r²SCAN": 0.84, "HSE06": 0.87, "PBEsol": 0.75}, {"member": "S_P–H_i(0)", "note": "The In is on or near a site of its own, 2.6 Å from the nearest part of the defect, and has 3 P at 2.55 Å and 1 S at 2.58 Å.", "r²SCAN": 0.3, "HSE06": 0.31, "PBEsol": 0.26}, {"member": "Se_P–H_i(0)", "note": "The In is on or near a site of its own, 1.9 Å from the nearest part of the defect, and has 1 H at 1.90 Å, 3 P at 2.54 Å and 1 Se at 3.13 Å.", "r²SCAN": -0.3, "HSE06": -0.31, "PBEsol": -0.3}], "agreement": {"margin": 0.1, "all methods": {"on_each_member's_sign": {"agree": 5, "disagree": 0}, "on_each_pair's_order": {"agree": 9, "disagree": 0, "too_close_to_tell": 1}}, "HSE06 against r²SCAN": {"on_each_member's_sign": {"agree": 5, "disagree": 0}, "on_each_pair's_order": {"agree": 9, "disagree": 0, "too_close_to_tell": 1}, "mean_difference": 0.008, "mean_absolute_difference_as_percent_of_the_mean_size": 3.8, "mean_absolute_difference_in_changes_between_members_as_percent_of_their_mean_size": 3.8}, "PBEsol against r²SCAN": {"on_each_member's_sign": {"agree": 5, "disagree": 0}, "on_each_pair's_order": {"agree": 9, "disagree": 0, "too_close_to_tell": 1}, "mean_difference": -0.03, "mean_absolute_difference_as_percent_of_the_mean_size": 9.1, "mean_absolute_difference_in_changes_between_members_as_percent_of_their_mean_size": 8.9}}}, {"quantity": "the P 2p shift of any P that is bonded to H, or else of the defect's own P, or else of the one whose bonds it changes most, or if our count of bonds finds none, of the one within 5.5 Å that has the largest initial-state shift, against its own site in the perfect crystal (or, if it's on none, the mean of the sites), in eV", "methods_and_checks": ["Each is a ΔSCF shift in VASP, with a whole core hole, on r²SCAN's structure in a cell of 216 sites, and is positive for a higher binding energy. A small v is a vacancy. This method missed its lab check: r²SCAN's shifts of hosts' atoms were a mean 56% off those measured for the same bonds at surfaces, at interfaces and in films, mostly too large at charged defects and too small at neutral ones, and its shifts of guests were 89% off. That of Si–H in silicon had the wrong sign, and no metal's line was checked. In our tests on a few gas molecules, the frozen core of this PAW file for P made P 2p shifts about 8% larger than all-electron ΔSCF's in PySCF. With one k-point, atoms that should be alike beside a deep defect in silicon can differ in their places and shifts, and the most shifted of them is the one given. This host's narrow gap probably gives it the same error."], "members": [{"member": "C_P–H_i(0)", "note": "The P is on or near a site of its own, 3.6 Å from the nearest part of the defect, and has 4 In at 2.50 to 2.59 Å. It was chosen for its initial-state shift.", "r²SCAN": 0.2, "HSE06": 0.21, "PBEsol": 0.18}, {"member": "N_P–H_i(+1)", "note": "The P is on or near a site of its own, 3.8 Å from the nearest part of the defect, and has 4 In at 2.49 to 2.60 Å. It was chosen for its initial-state shift.", "r²SCAN": 0.42, "HSE06": 0.43, "PBEsol": 0.39}, {"member": "O_P–H_i(+2)", "note": "The P is on or near a site of its own, 2.9 Å from the nearest part of the defect, and has 4 In at 2.51 to 2.61 Å. It was chosen for its initial-state shift.", "r²SCAN": 0.62, "HSE06": 0.64, "PBEsol": 0.58}, {"member": "S_P–H_i(0)", "note": "The P is on or near a site of its own, 3.1 Å from the nearest part of the defect, and has 4 In at 2.53 to 2.57 Å. It was chosen for its initial-state shift.", "r²SCAN": -0.14, "HSE06": -0.14, "PBEsol": -0.13}, {"member": "Se_P–H_i(0)", "note": "The P is on or near a site of its own, 3.1 Å from the nearest part of the defect, and has 4 In at 2.53 to 2.57 Å. It was chosen for its initial-state shift.", "r²SCAN": -0.15, "HSE06": -0.15, "PBEsol": -0.14}], "agreement": {"margin": 0.1, "all methods": {"on_each_member's_sign": {"agree": 5, "disagree": 0}, "on_each_pair's_order": {"agree": 9, "disagree": 0, "too_close_to_tell": 1}}, "HSE06 against r²SCAN": {"on_each_member's_sign": {"agree": 5, "disagree": 0}, "on_each_pair's_order": {"agree": 9, "disagree": 0, "too_close_to_tell": 1}, "mean_difference": 0.008, "mean_absolute_difference_as_percent_of_the_mean_size": 2.6, "mean_absolute_difference_in_changes_between_members_as_percent_of_their_mean_size": 2.4}, "PBEsol against r²SCAN": {"on_each_member's_sign": {"agree": 5, "disagree": 0}, "on_each_pair's_order": {"agree": 9, "disagree": 0, "too_close_to_tell": 1}, "mean_difference": -0.014, "mean_absolute_difference_as_percent_of_the_mean_size": 7.2, "mean_absolute_difference_in_changes_between_members_as_percent_of_their_mean_size": 6.7}}}]}